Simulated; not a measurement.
{"property": "nucleation of a metal on a surface: a small cluster, flat against heaped", "metal": "Ag", "atoms": 3, "substrate": "Cu(111)", "series": ["Ag clusters on Cu(111), by the number of atoms", "Clusters of 3 atoms on Cu(111), by the metal", "Clusters of 3 Ag atoms, by the substrate"], "slab": "The slab was cut from the bulk crystal, and its lowest 32 atoms are held. Its cell has 64 atoms.", "method": "Plane-wave PAW DFT, with a dipole correction, a 3×3 k-mesh and 0.15 eV of Gaussian smearing, from which the energies are extrapolated to none. r²SCAN+rVV10 (cutoff 450 eV) chose the structures. RPBE (420 eV) and PBEsol (420 eV) relaxed those again wherever they give a value, with no wider search. Each of these has its own lattice constant. In the DFT code each final energy had a search for lower electronic states with collinear spins, which doesn't try every magnetic order. There is no spin–orbit, zero-point or thermal term, and no vibrations were calculated. The free atom is in each method's lowest state, which needn't be the real atom's.", "search": "The learned potentials PET-MAD-S v1.6.0 and PET-OMat-S v1.0.0 (with D3) relaxed 200 random, grown and altered starts, and any that split or came within 4.3 Å of its periodic image was dropped. r²SCAN+rVV10 at 450 eV on a 2×2 k-mesh shifted off Γ began to relax 14 of their low structures, and went on with 8, of which 4 had the full settings. A potential also chose some of the relaxations' steps, but every structure here ends on DFT's own forces (at most 0.06 eV/Å, or 0.08 in the other relaxed methods).", "definitions": "A cluster is heaped if an atom sits on top of others, or stands over 1.2 Å above one and clearly further from the slab, so an upright one counts. Any other is called flat, and can be tilted, puckered or even three-dimensional. Either may be a saddle. One under which a bond of the slab has parted counts apart, as reacted. Reactions, alloying and defects weren't searched for. But for their difference, the energies are of the lower of flat and heaped, and a positive binding is a gain.", "known_errors": "This method missed our own marks against measurements. In r²SCAN+rVV10, dimers' binding on metals had a median error of 47% (0.09 eV; always guessing the measured median gives 34%), too strong in 6 of 14, with the right sign in 10 of 11 changes over 0.1 eV. Lone atoms' binding, nearly all on metals, had a median error of 26% (0.53 eV; always guessing the measured median gives 15%), too strong in 21 of 26, with the right sign in 48 of 62 changes over 0.1 eV. Whether the flat cluster of six is the lower gave the observed wetting in 50 of 59 pairs, and wrongly said 'wets' in 9 and 'does not wet' in 0, while guessing that metals alone are wetted gets 50. No nitride, silica or passivated face was among these. A search of twice the effort from another seed, on 25 random pairs of this sort, ended over 0.1 eV lower for 8 of 129 structures and as much higher for 1 (by at most 1.2 eV, or 11% of that one's binding against free atoms). It found 6 forms that the first hadn't, and missed 3. With a denser mesh (and a metal one layer thicker) or a wider sheet, the binding per atom of 12 clusters of four against free atoms moved by at most 0.09 eV (2%). Heaped less flat moved by at most 0.11 eV (10% of its mean size), but for one case whose new search missed the lowest heap, by 2.0 eV.", "energies_eV": {"heaped less flat, for the whole cluster (positive if flat is lower)": {"r²SCAN+rVV10": 1.04, "RPBE": 0.5, "PBEsol": 0.95}, "binding per atom, against lone adatoms": {"r²SCAN+rVV10": 0.1, "RPBE": 0.0, "PBEsol": 0.11}, "binding of the last atom, against a lone adatom": {"r²SCAN+rVV10": 0.18, "RPBE": 0.0, "PBEsol": 0.21}, "energy per atom over the bulk metal": {"r²SCAN+rVV10": 0.35, "RPBE": 0.17, "PBEsol": 0.35}, "binding per atom, against free atoms": {"r²SCAN+rVV10": 2.82, "RPBE": 1.85, "PBEsol": 2.73}}, "agreement_on_the_sign": {"heaped less flat, for the whole cluster (positive if flat is lower)": "all 3 methods agree", "binding per atom, against lone adatoms": "too close to tell, as a value is within 0.04 eV of zero"}, "structures_in_r²SCAN+rVV10": {"surface_cell_ang": [[10.07, 0.0], [5.04, 8.72]], "flat": {"shape": "planar", "raised_atoms": 0, "distances_between_neighbours_ang": [2.81, 2.81, 2.81], "each_atom's_nearest_in_the_slab_ang": ["Cu 2.53, Cu 2.62, Cu 2.62", "Cu 2.53, Cu 2.62, Cu 2.62", "Cu 2.53, Cu 2.62, Cu 2.62"], "heights_over_the_clean_slab's_highest_atom_but_H_ang": [2.1, 2.1, 2.1], "largest_move_of_a_slab_atom_but_H_ang": 0.07, "bader_charge_e": 0.01, "atoms'_Hirshfeld_moments_muB": [0.0, 0.0, 0.0], "moment_of_the_cell_muB": 0.0, "work_function_eV": 4.05, "binding_within_the_cluster_lifted_off_and_frozen_eV": 2.7, "binding_of_that_frozen_cluster_to_the_slab_eV": 5.76, "distance_to_its_periodic_image_ang": 7.3, "atoms_from_its_middle_ang": ["Ag 1.40 -0.81 0.00", "Ag -1.40 -0.81 0.00", "Ag 0.00 1.62 0.00"], "nearest_slab_atoms_ang": ["Cu 0.00 2.96 -2.15", "Cu 2.56 -1.48 -2.15", "Cu -2.56 -1.48 -2.15", "Cu -1.29 0.75 -2.10", "Cu 1.29 0.75 -2.10", "Cu 0.00 -1.49 -2.10"]}, "heaped": {"shape": "planar", "raised_atoms": 1, "distances_between_neighbours_ang": [2.66, 2.66, 2.82], "each_atom's_nearest_in_the_slab_ang": ["Cu 2.58, Cu 2.60, Cu 2.60", "Cu 2.58, Cu 2.59, Cu 2.59", "Cu 4.42"], "heights_over_the_clean_slab's_highest_atom_but_H_ang": [2.11, 2.1, 4.36], "largest_move_of_a_slab_atom_but_H_ang": 0.06, "bader_charge_e": 0.01, "atoms'_Hirshfeld_moments_muB": [0.0, 0.0, 0.0], "moment_of_the_cell_muB": 0.0, "work_function_eV": 4.27, "binding_within_the_cluster_lifted_off_and_frozen_eV": 2.86, "binding_of_that_frozen_cluster_to_the_slab_eV": 4.56, "distance_to_its_periodic_image_ang": 7.8, "atoms_from_its_middle_ang": ["Ag -1.23 -0.69 -0.75", "Ag 1.21 0.71 -0.76", "Ag 0.02 -0.02 1.51"], "nearest_slab_atoms_ang": ["Cu -0.01 0.00 -2.92", "Cu 1.26 2.21 -2.87", "Cu 2.54 0.00 -2.87", "Cu -2.55 0.00 -2.87", "Cu -1.28 -2.20 -2.87"]}}, "lone_adatom": {"binding_against_the_free_atom_eV": {"r²SCAN+rVV10": 2.73, "RPBE": 1.85, "PBEsol": 2.62}, "in_r²SCAN+rVV10": {"each_atom's_nearest_in_the_slab_ang": ["Cu 2.54, Cu 2.54, Cu 2.54"], "heights_over_the_clean_slab's_highest_atom_but_H_ang": [2.05], "largest_move_of_a_slab_atom_but_H_ang": 0.03, "bader_charge_e": 0.02, "atoms'_Hirshfeld_moments_muB": [0.0], "moment_of_the_cell_muB": 0.0, "work_function_eV": 4.4}}, "free_atom's_unpaired_electrons": {"r²SCAN+rVV10": 1.0, "RPBE": 1.0, "PBEsol": 1.0}, "bulk_metal_cohesive_energy_eV": {"r²SCAN+rVV10": 3.17, "RPBE": 2.02, "PBEsol": 3.09}, "clean_slab_in_r²SCAN+rVV10": {"work_function_eV": 4.93}, "other_runs": "Those of the lone adatom, the clean slab and the other references are in this pair's record of two atoms, and each smaller cluster's in its own.", "run_times": ["search for a cluster's structures on the learned potential PET-MAD-S v1.6.0 (67 atoms): 357 s on 8 vCPUs (AMD EPYC).", "search for a cluster's structures on the learned potential PET-OMat-S v1.0.0 (67 atoms): 180 s on 8 vCPUs (Intel Xeon).", "r²SCAN+rVV10 points of a first look at a cluster (first steps chosen on PET-MAD-S v1.6.0, corrected to them), in the DFT code, 6 runs (67 atoms): 64 to 145 s each on 8 vCPUs (AMD EPYC, Intel Xeon).", "r²SCAN+rVV10 points of a first look at a cluster (first steps chosen on PET-OMat-S v1.0.0, corrected to them), in the DFT code, 8 runs (67 atoms): 57 to 134 s each on 8 vCPUs (AMD EPYC, Intel Xeon).", "r²SCAN+rVV10 points that relax a cluster, with the search for lower states (first steps chosen on PET-MAD-S v1.6.0, corrected to them), in the DFT code, 3 runs (67 atoms): 379 to 544 s each on 16 vCPUs (AMD EPYC, Intel Xeon).", "r²SCAN+rVV10 points that relax a cluster, with the search for lower states (first steps chosen on PET-OMat-S v1.0.0, corrected to them), in the DFT code (67 atoms): 366 s on 16 vCPUs (AMD EPYC).", "RPBE points that relax a cluster, with the search for lower states (first steps chosen on PET-MAD-S v1.6.0, corrected to them), in the DFT code (67 atoms): 181 s on 16 vCPUs (AMD EPYC).", "PBEsol points that relax a cluster, with the search for lower states (first steps chosen on PET-MAD-S v1.6.0, corrected to them), in the DFT code (67 atoms): 179 s on 16 vCPUs (AMD EPYC).", "r²SCAN+rVV10 single points of a cluster lifted off its slab, with the search for lower states, in the DFT code, 2 runs (3 atoms): 47 to 83 s each on 8 vCPUs (AMD EPYC, Intel Xeon).", "RPBE points that relax a cluster, with the search for lower states (first steps chosen on PET-OMat-S v1.0.0, corrected to them), in the DFT code (67 atoms): 292 s on 16 vCPUs (AMD EPYC).", "PBEsol points that relax a cluster, with the search for lower states (first steps chosen on PET-OMat-S v1.0.0, corrected to them), in the DFT code (67 atoms): 349 s on 16 vCPUs (Intel Xeon)."]}